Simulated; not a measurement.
{"material": "Pm-3m ScAl₃(110) on I-42d CuAlTe₂(110)", "family": "metals on semiconductors and insulators", "design": {"substrate": "CuAlTe2", "film": "ScAl3", "fit": 1}, "method": "One abrupt interface between two stoichiometric slabs in vacuum, at 0 K, with the film strained to the substrate. Indices are on the axes of each space group's standard setting. Each crystal was relaxed beforehand in r²SCAN+rVV10 in VASP. The learned potential PET-MAD ranked its faces and endings, and with D3 chose the arrangement, and but for magnetic metals and some other magnets set the film's thinning and inner displacements and each slab's far face, which DFT holds as they are. r²SCAN+rVV10 in our DFT code (PAW, 480 eV, dipole correction) relaxed up to 6 Å on each side of the interface, and the same atoms of each slab alone, for up to three pairs of endings. The values are those of the pair with the highest work of separation less the cost of its two cuts, which is the potential's less what the bare slabs gain in DFT. Band edges are those of the unstrained bulk crystals in HSE06, plus any spin–orbit shift from r²SCAN in VASP, lined up by the atoms' potentials in each slab's middle, and followed to the interface along any field there.", "check_against_measurements": {"summary": "The barriers were compared with published measurements on 249 pairs, whatever face was measured and with a pair's two barriers related by its measured gap, and were 0.45 eV off for electrons and 0.53 for holes (root mean square), with the largest misses on wide gaps. Their differences between two substrates under one metal beat predicting none, though for electrons only narrowly without the gaps of over 5 eV, but those between two metals on one substrate didn't: they were 0.44 eV off against 0.38, though 70% of those measured at 0.2 eV or more had the right sign. The works were compared with those of 62 pairs, mostly from liquid drops on ceramics or glass and then raised by 28% (the median by which the solid metals' calculated surface energies exceed their liquids' measured surface tensions), and were 0.76 J/m² too high on average, most of all on nitrides, SiC and diamond, and their differences were worse than predicting none (1.04 against 0.54 J/m²). The dipole is unchecked. Where two metals' barriers were calculated to differ by 0.65 eV or more, the measured difference was typically a third of that, so a ranking of metals is the calculation's, and may not hold in real contacts. The 25 electron barriers that were calculated at 0.6 eV or less, with 1.5 eV or more for holes, were 0.5 eV too low on average. About a fifth of the library was added after this comparison: most of its magnets, ordered alloys and semimetals, every crystal of over 24 atoms, and those with Pr, Nd or a noble gas. Eleven electron barriers with those metals, seven of them Cr's, were then 0.77 eV off, or 0.43 without Cr on BN, which was 2.2 eV too low. Three more were stopped unfinished.", "properties": {"electron barrier": {"bar": "missed, with an error in a change of substrate of 0.63 eV, against a bar of 0.40 and 1.31 for predicting no change", "least_change_taken_as_resolved": "0.65 eV"}, "hole barrier": {"bar": "missed, with an error in a change of substrate of 0.80 eV, against a bar of 0.40 and 1.71 for predicting no change", "least_change_taken_as_resolved": "0.8 eV"}}, "failed": {"a barrier's change between two metals on one substrate": "an error of 0.44 eV, against a bar of 0.40 and 0.38 for predicting no change", "work of separation": "an error in a change of 1.04 J/m², against a bar of 0.45 and 0.54 for predicting no change"}}, "known_limit": "Against measurements of liquid metals on crystals with a gap, this method's works of separation did worse than predicting no change. They are those of ideal, clean faces, and can be many times the measured ones, above all on diamond, SiC and nitrides. Our DFT code often warns that a k-mesh, which is shifted off Γ, lacks the crystal's symmetry. For 107 bulk crystals with that warning, the HSE06 gaps were within 0.1 eV of VASP's. Its effect on the slabs is untested.", "warnings": ["Nothing tests how far the two crystals would react in time, or whether this interface could be grown. Other faces, endings or oxygen contents can give very different values."], "substrate": {"formula": "CuAlTe2", "space_group": "I-42d", "lattice_lengths_A": [6.017, 6.017, 11.96], "face": "(110)", "cells_in_the_ending": 1, "outer_planes_before_relaxing": "CuAlTe₂, CuAlTe₂ at 2.2 Å", "on_the_relaxed_bare_face": "each element's outermost atom lies at a depth of 0.0 Å for Te, 1.0 Å for Cu and 1.2 Å for Al", "hse06_gap_eV": 2.11, "r2scan_rvv10_gap_without_spin_orbit_coupling_eV": 1.69, "spin_orbit_coupling_included": true, "bare_ionisation_energy_eV": 5.33, "bare_electron_affinity_eV": 3.22}, "film": {"formula": "ScAl3", "space_group": "Pm-3m", "lattice_lengths_A": [4.079, 4.079, 4.079], "face": "(110)", "cells_in_the_ending": 1, "outer_planes_before_relaxing": "ScAl, Al₂ at 1.4 Å, ScAl at 2.9 Å", "on_the_relaxed_bare_face": "each element's outermost atom lies at a depth of 0.0 Å for Sc and 0.0 Å for Al", "note": "The lattice lengths are the unstrained crystal's, and the bare levels the strained film's.", "bare_work_function_eV": 3.74}, "fit": "2 cells of ScAl₃(110) on 1 of CuAlTe₂(110), with [1-1-1] along [1-11], in 50.9 Å² and 68 atoms; the film is strained by +4.3% and +3.7% in the plane and −1.5% along its normal", "values": {"electron_barrier_eV": 1.38, "hole_barrier_eV": 0.73, "work_of_separation_J_per_m2": 1.47, "shortest_distance_across_A": 2.42, "interface_dipole_eV": -0.86}, "standard_errors": {}, "definitions": {"electron_barrier_eV": "The substrate's conduction edge less the Fermi level.", "hole_barrier_eV": "The Fermi level less the substrate's valence edge.", "work_of_separation_J_per_m2": "The energy to part the interface into two relaxed slabs, with the film still strained.", "shortest_distance_across_A": "The shortest distance between an atom of the substrate and one of the film.", "interface_dipole_eV": "How far joining raises the film's levels against the substrate's, from where a common vacuum level puts them."}, "search": ["the learned potential PET-MAD, with D3's dispersion, relaxed 32 placings of 2 pairs of endings, and has a work of separation of 1.57 J/m² for this one", "CuAlTe₂ ends, before relaxing and in one cell of its face, in CuAlTe₂, CuAlTe₂ at 2.2 Å", "ScAl₃ ends, before relaxing and in one cell of its face, in ScAl, Al₂ at 1.4 Å, ScAl at 2.9 Å"], "other_endings": ["in the same DFT with ScAl₃ ending in Al₂, ScAl at 1.4 Å, Al₂ at 2.9 Å, which ranks 0.44 J/m² behind: electron barrier 1.23 eV, hole barrier 0.88 eV, dipole −0.35 eV and work of separation 1.03 J/m², with a bare work function of 4.09 eV for ScAl₃ and Al–Cu nearest across (its joined cell's furthest atom, of Cu, moved 0.98 Å)"], "bonding": "shortest distance across 2.42 Å (Al–Cu, the film's atom first); contacts within 1.17 times their covalent radii and 0.7 Å of both atoms' shortest: Al–Cu 2.0 per nm² at 2.42 Å, Al–Al 2.0 per nm² at 2.56 Å, Sc–Cu 2.0 per nm² at 2.83 Å, Sc–Te 7.9 per nm² at 3.06–3.13 Å, Sc–Al 2.0 per nm² at 3.06 Å", "structure": {"cell_A": [[7.339, 0.0, 0.0], [-2.406, 6.934, 0.0], [0.0, 0.0, 43.2]], "symbols": "Te Cu Al Te Te Cu Al Te Te Cu Al Te Te Cu Al Te Te Cu Al Te Te Cu Al Te Te Cu Al Te Te Cu Al Te Te Cu Al Te Al Al Sc Al Al Al Sc Al Al Al Sc Al Al Al Sc Al Al Al Sc Al Al Al Sc Al Al Al Sc Al Al Al Sc Al", "substrate_atoms": 36, "positions_from_the_learned_potential_A": [[2.34, 6.09, 7.19], [6.93, 0.31, 7.89], [1.87, 3.65, 7.98], [-0.09, 2.57, 6.85], [-1.19, 6.0, 9.36], [-0.84, 3.4, 9.14], [3.65, 0.07, 9.35], [3.84, 2.68, 9.38], [0.06, 2.6, 11.44], [2.49, 3.47, 11.42], [4.92, 6.9, 11.49], [2.44, 6.05, 11.51], [3.66, 2.57, 13.56], [1.26, 6.93, 13.6], [-1.2, 3.47, 13.6], [-1.17, 6.1, 13.64], [2.5, 6.1, 15.69], [-2.41, 6.93, 15.73], [2.47, 3.47, 15.73], [-0.01, 2.57, 15.77], [-1.21, 6.04, 17.82], [-1.2, 3.47, 17.86], [1.26, 6.93, 17.86], [3.71, 2.63, 17.89], [0.04, 2.62, 19.94], [2.46, 3.47, 19.96], [4.93, 6.93, 19.98], [2.46, 6.04, 20.01], [3.68, 2.53, 22.01], [1.23, 6.9, 22.09], [6.13, 3.46, 22.09], [-1.21, 6.09, 22.18], [2.35, 6.08, 24.23], [4.91, 6.77, 24.35], [2.71, 3.42, 24.26], [0.04, 2.56, 24.23], [0.81, 1.96, 36.35], [3.38, 0.13, 36.34], [3.33, 2.78, 35.02], [0.89, 4.51, 35.27], [3.3, 0.18, 33.6], [0.88, 1.91, 33.61], [0.89, 4.51, 32.21], [3.33, 2.78, 32.18], [0.86, 1.92, 30.74], [3.33, 0.17, 30.74], [3.32, 2.78, 29.39], [0.89, 4.51, 29.35], [3.32, 0.17, 27.86], [0.88, 1.91, 27.92], [0.93, 4.52, 26.44], [3.39, 2.74, 26.63], [3.28, 5.43, 36.35], [5.85, 3.6, 36.34], [-1.55, 6.25, 35.02], [5.76, 1.05, 35.27], [5.77, 3.65, 33.6], [3.34, 5.38, 33.61], [5.76, 1.05, 32.21], [-1.55, 6.25, 32.18], [3.33, 5.39, 30.75], [5.8, 3.63, 30.73], [-1.54, 6.25, 29.37], [5.76, 1.05, 29.33], [5.8, 3.64, 27.85], [3.36, 5.37, 27.93], [5.83, 0.98, 26.4], [-1.52, 6.22, 26.52]], "relaxed_positions_A": [[2.34, 6.09, 7.19], [6.93, 0.31, 7.89], [1.87, 3.65, 7.98], [-0.09, 2.57, 6.85], [-1.19, 6.0, 9.36], [-0.84, 3.4, 9.14], [3.65, 0.07, 9.35], [3.84, 2.68, 9.38], [0.06, 2.6, 11.44], [2.49, 3.47, 11.42], [4.92, 6.9, 11.49], [2.44, 6.05, 11.51], [3.66, 2.57, 13.56], [1.26, 6.93, 13.6], [-1.2, 3.47, 13.6], [-1.17, 6.1, 13.64], [2.5, 6.1, 15.69], [-2.41, 6.93, 15.73], [2.47, 3.47, 15.73], [-0.01, 2.57, 15.77], [-1.21, 6.04, 17.82], [-1.2, 3.47, 17.86], [1.26, 6.93, 17.86], [3.71, 2.63, 17.89], [0.04, 2.62, 19.93], [2.46, 3.46, 19.97], [4.94, 6.92, 20.0], [2.46, 6.02, 20.0], [3.69, 2.52, 22.01], [1.26, 6.89, 22.09], [6.14, 3.45, 22.09], [-1.18, 6.09, 22.18], [2.4, 6.06, 24.22], [4.95, 6.77, 24.36], [2.72, 3.4, 24.27], [0.07, 2.54, 24.22], [0.79, 1.98, 36.41], [3.37, 0.15, 36.4], [3.31, 2.8, 35.08], [0.87, 4.53, 35.33], [3.29, 0.2, 33.66], [0.86, 1.93, 33.67], [0.87, 4.53, 32.27], [3.31, 2.8, 32.24], [0.81, 1.96, 30.77], [3.33, 0.17, 30.75], [3.3, 2.81, 29.43], [0.87, 4.53, 29.36], [3.29, 0.19, 27.88], [0.85, 1.94, 27.93], [0.9, 4.54, 26.46], [3.38, 2.74, 26.66], [3.26, 5.45, 36.41], [5.83, 3.62, 36.4], [-1.56, 6.27, 35.08], [5.74, 1.07, 35.33], [5.75, 3.67, 33.66], [3.33, 5.4, 33.67], [5.74, 1.07, 32.27], [-1.57, 6.26, 32.24], [3.29, 5.43, 30.77], [5.8, 3.63, 30.75], [-1.57, 6.27, 29.41], [5.74, 1.07, 29.35], [5.77, 3.67, 27.87], [3.32, 5.4, 27.94], [5.8, 1.0, 26.41], [-1.53, 6.24, 26.57]], "largest_force_eV_per_A": 0.008}, "run_times": ["structure search with the learned potential PET-MAD and D3 (68 atoms): 148 s on 16 vCPUs (AMD EPYC).", "r²SCAN+rVV10 potentials and edges of a bulk crystal in our DFT code (8 atoms): 8 s on 16 vCPUs (AMD EPYC).", "HSE06 band edges of a bulk crystal in our DFT code (8 atoms): 17 s on 16 vCPUs (AMD EPYC).", "r²SCAN+rVV10 relaxation of a slab in our DFT code, 5 runs (32 to 68 atoms): 24 to 88 s each on 16 vCPUs (AMD EPYC).", "r²SCAN+rVV10 single point of a slab in our DFT code, 5 runs (32 to 68 atoms): 17 to 266 s each on 16 vCPUs (AMD EPYC, Intel Xeon)."]}